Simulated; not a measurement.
{"formula": "CaNiIO6", "space_group": "P312", "property": "orbital make-up of the electronic states", "method": {"name": "r²SCAN, with Löwdin's projections of the states", "program": "our DFT code", "known_error": "In our tests on 61 crystals, our DFT code and VASP agreed within 0.05 eV on a centre and 1 point on a share nine times in ten, but another choice of orbitals often changes a share by 10 to 60% of itself, and typically moves a centre by 0.1 eV, or by 0.3 for an early metal's d and 0.7 for a metal's p."}, "notes": ["Our DFT code projects the states on free atoms' orbitals, made orthogonal by Löwdin's method, and our own script averages over energy, so counts and shares are approximate.", "A shell's centre is the mean energy of the middle 80% of its filled states, over all its element's atoms, and its marks are the means around their 10% and 90% points. Its count includes its share of the bonds, so a formally empty shell has one too.", "What a shell has below the lowest energy that is counted, as in the 2s bands of N, O and F, is left out, so its count can be short.", "Energies are from the valence-band top, and states are counted down to −12 eV. A shell may have gaps between its marks, so its centre is a mean and needn't be a level. Weight in a distant band can pull a mark far out, and the centre too.", "The shares of the highest filled and the lowest empty state are means over any states that are degenerate with them. Those within 0.3 eV can differ, since a flatter band nearby can outweigh that state.", "The rest of the states lies in shells that aren't named, such as most elements' outer s, or in no orbital, as between the atoms. Most metals' empty p shells aren't projected on, so their neighbours' counts and shares take in part of that weight.", "The empty d shell of Ca is projected on for the shares, and not for the counts.", "The d shell of Ca is wide enough to take in part of the neighbours' states, so its weight in the filled states can be too high.", "These states are calculated without spin–orbit coupling, which would split I 5p.", "The remaining notes are on the crystal's structure and ground state.", "r²SCAN can choose the wrong magnetic order, or give one to a crystal that really has none."], "caution": "The crystal's structure or ground state is in some doubt; see the notes after the results.", "values": {"filled_shells": {"Ni 3d": {"electrons_per_atom": 8.1, "centre_eV": -2.67, "lower_mark_eV": -5.3, "upper_mark_eV": -0.9}, "I 5p": {"electrons_per_atom": 1.4, "centre_eV": -7.25, "lower_mark_eV": -7.5, "upper_mark_eV": -5.2}, "O 2p": {"electrons_per_atom": 5.0, "centre_eV": -3.62, "lower_mark_eV": -6.9, "upper_mark_eV": -1.5}}, "shares_within_0.3_eV_of_the_valence_band_top_percent": {"O 2p": 58, "Ni 3d": 38, "Ca 3d": 1, "I 5p": 1, "the rest": 3}, "shares_within_0.3_eV_of_the_conduction_band_bottom_percent": {"O 2p": 48, "Ni 3d": 46, "Ca 3d": 1, "I 5p": 1, "the rest": 4}, "shares_of_the_highest_filled_state_percent": {"O 2p": 60, "Ni 3d": 38, "the rest": 2}, "shares_of_the_lowest_empty_state_percent": {"Ni 3d": 46, "O 2p": 45, "Ca 3d": 2, "I 5p": 1, "the rest": 5}, "other_spins_edge_below_the_valence_band_top_eV": 0.77, "other_spins_edge_above_the_conduction_band_bottom_eV": 1.0, "top_and_bottom_have_opposite_spins": false}, "structure": {"cell": {"a": 5.035, "c": 5.065}, "sites": [["Ca", "1a", 0, 0, 0], ["Ni", "1d", "1/3", "2/3", 0.5], ["I", "1f", "2/3", "1/3", 0.5], ["O", "6l", 0.3748, 0.0091, 0.7095]], "relaxed_in": "r²SCAN", "starting_structure": "a guess, made by putting other elements into a structure that a learned potential had relaxed, and scaling its cell"}, "ground_state": {"method": "r²SCAN", "program": "our DFT code", "energy_above_hull_meV_per_atom": 0, "magnetic_order": "ferromagnetic", "kind_of_order_is_decided_in_this_method": false}, "notes_on_the_results": {"notes": ["The remaining notes are on the crystal's structure and ground state.", "The magnetic order is undecided, since the lowest states are too close to rank with confidence.", "The gap depends on the order: in r²SCAN and on the same k-points, another state, with opposed spins and no net moment, has a gap that is 0.26 eV wider.", "A distortion to a lower symmetry strains the crystal by up to 1.5% and shifts atoms by up to 0.10 Å, which is averaged out in the structure that is given.", "Without a U, the gap in r²SCAN of a compound with moments on an open d shell can be several times too narrow."]}, "run_times": {"this_property": ["Our DFT code, r²SCAN single point with density of states, 2 runs (36 atoms, 100 k-points, 567-point k-mesh for the density of states, spin-polarised): 17 to 20 min each on 16 vCPUs (Intel Xeon).", "Of these, the runs added for the analysis of the shells (methods run: r²SCAN) used 5.3 vCPU-hours.", "Of these, the runs added for the analysis of the band edges (methods run: r²SCAN) used 4.7 vCPU-hours.", "A calculation may also rest on runs that weren't added for it."]}}